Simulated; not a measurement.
{"property": "energy of slip along a plane", "host": "CoAl", "host_structure": "B2", "slip": "slip by 1/2[1 -1 1] on (1 1 0)", "condition": "+3% of normal strain", "series": ["The slip by 1/2[1 -1 1] on (1 1 0) in B2 CoAl, by normal strain"], "definition": "It's the generalised stacking-fault energy: the excess over the perfect crystal, for each unit of area, as the crystal above a plane slips on that below. Its highest value is the unstable fault energy, and isn't a dislocation's Peierls barrier. On the straight path the atoms and the cell relax only along the normal. On the free path they also relax sideways, at right angles to the vector. No atom relaxes along the vector, and the plane keeps its smallest cell, so a lower route may exist. The strain lies along the normal, with the plane's lattice held. Every functional's energy is at r²SCAN's constant normal stress, and counts the work done against that, which is most of the strain's effect, so their agreement on it says little.", "method": "r²SCAN, with plane waves and PAW, in a leaning periodic cell of 22 atoms with no vacuum, and one slip plane in its 23 Å. The learned potential PET-MAD mapped 99 shifts, up to 0.9 Å to either side of the straight path, in the unstrained neutral crystal. Its lowest route gave the free path's starts. The plane waves faded out smoothly about a cutoff of 510 eV, with Gaussian smearing of 0.2 eV, and energies are taken to zero width. It was relaxed on 12×8×1 k-points, and its energy is on 20×14×2. r²SCAN gives the perfect crystal a moment of up to 0.16 μB an atom, though it isn't a magnet, so every run was without spin. PBEsol, RPBE and LDA repeated the highest points and the end as single points on r²SCAN's structures, at 390, 390 and 390 eV. The structures were scaled by 1.000 for PBEsol, 1.018 for RPBE and 0.989 for LDA, which brings the pure host to that functional's own volume. There is no spin–orbit coupling, and no vibration or temperature. Neighbours are listed out to 2.98 Å, or to 1.22 times the nearest one's distance if that is more.", "known_errors": "The energy of slip hasn't been checked against measurements. Cells half as long again moved six curves' tops by 0.3% on average. A search on a wider grid, with about four times the points, found no lower unbroken path for any of 20 curves drawn at random. The effect of strain or of carriers hasn't been checked against measurements.", "geometry_r2SCAN": {"vector_in_the_printed_cells_ang": [-1.412, -1.996, 0.0], "its_length_ang": 2.445, "gap_between_the_atomic_planes_ang": 2.056}, "straight_path": {"highest_energy_mJ_per_m2": {"r2SCAN": 1378, "PBEsol": 1167, "RPBE": 1014, "LDA": 1226}, "agreement": "The methods agree on the sign. They span 364, or 30% of their mean size.", "its_share_of_the_vector": 0.6, "steepest_slope_r2SCAN_GPa": 15.79, "curve_r2SCAN": {"share_of_the_vector": [0.1, 0.2, 0.3, 0.4, 0.5, 0.6, 0.7, 0.8, 0.9, 1.0], "energy_mJ_per_m2": [151, 504, 876, 1157, 1320, 1378, 1355, 1299, 1250, 1229], "restoring_stress_GPa": [11.35, 15.75, 13.82, 8.97, 4.3, 0.46, -1.99, -2.47, -1.58, 0.0], "expansion_along_the_normal_ang": [0.02, 0.08, 0.14, 0.2, 0.23, 0.24, 0.25, 0.24, 0.23, 0.23], "shortest_distance_across_the_plane_ang": ["Al–Co 2.45", "Co–Al 2.46", "Co–Al 2.49", "Al–Co 2.54", "Co–Co 2.55", "Co–Co 2.53", "Co–Co 2.54", "Co–Co 2.55", "Co–Co 2.59", "Co–Co 2.65"]}, "at_the_highest_point_r2SCAN": {"on_the_coarser_mesh_mJ_per_m2": 1355, "nearest_inequivalent_atoms": [{"element": "Co", "height_ang": -3.21, "neighbours_ang": "4 Al at 2.446, 2 Al at 2.469, 2 Al at 2.496, 2 Co at 2.823, 2 Co at 2.846, 2 Co at 2.909", "bader_charge_e": -2.1}, {"element": "Al", "height_ang": -3.15, "neighbours_ang": "4 Co at 2.446, 2 Co at 2.491, 2 Co at 2.524, 4 Al at 2.823, 2 Al at 2.890", "bader_charge_e": 2.03}, {"element": "Al", "height_ang": -1.15, "neighbours_ang": "4 Co at 2.446, 2 Co at 2.496, 1 Al at 2.635, 1 Co at 2.659, 4 Al at 2.823", "bader_charge_e": 1.8}, {"element": "Co", "height_ang": -1.1, "neighbours_ang": "4 Al at 2.446, 2 Al at 2.491, 1 Co at 2.532, 1 Al at 2.659, 2 Co at 2.823, 2 Co at 2.909", "bader_charge_e": -1.81}, {"element": "Co", "height_ang": 1.15, "neighbours_ang": "4 Al at 2.446, 2 Al at 2.491, 1 Co at 2.532, 1 Al at 2.659, 2 Co at 2.823, 2 Co at 2.909", "bader_charge_e": -1.81}, {"element": "Co", "height_ang": 3.27, "neighbours_ang": "4 Al at 2.446, 2 Al at 2.469, 2 Al at 2.496, 2 Co at 2.823, 2 Co at 2.846, 2 Co at 2.909", "bader_charge_e": -2.1}], "cell_ang": [[2.823, 0.0, 0.0], [0.0, 3.993, 0.0], [-0.847, 0.799, 22.863]], "atoms_ang": ["Co 0.000 1.996 0.894", "Al 1.412 3.993 0.895", "Co 0.000 3.993 2.946", "Al 1.412 1.996 2.954", "Co 0.000 1.996 5.003", "Al 1.412 3.993 5.006", "Co 0.000 3.993 7.031", "Al 1.412 1.996 7.095", "Co 0.000 1.996 9.147", "Al 1.412 3.993 9.089", "Co 1.976 2.795 11.395", "Al 0.565 0.799 11.453", "Co 1.976 0.799 13.511", "Al 0.565 2.795 13.447", "Co 1.976 2.795 15.539", "Al 0.565 0.799 15.536", "Co 1.976 0.799 17.595", "Al 0.565 2.795 17.587", "Co 1.976 2.795 19.647", "Al 0.565 0.799 19.646", "Co 1.976 0.799 21.702", "Al 0.565 2.795 21.702"]}}, "free_path": {"highest_energy_mJ_per_m2": {"r2SCAN": 1257, "PBEsol": 1046, "RPBE": 904, "LDA": 1089}, "agreement": "The methods agree on the sign. They span 353, or 33% of their mean size.", "its_share_of_the_vector": 0.5, "curve_r2SCAN": {"share_of_the_vector": [0.1, 0.2, 0.3, 0.4, 0.5, 0.6, 0.7, 0.8, 0.9, 1.0], "energy_mJ_per_m2": [147, 494, 870, 1150, 1257, 1185, 1083, 1087, 1179, 1231], "restoring_stress_GPa": [11.05, 15.74, 14.1, 8.2, 0.55, -4.61, -2.71, 2.26, 3.65, 0.01], "expansion_along_the_normal_ang": [0.02, 0.08, 0.14, 0.2, 0.22, 0.22, 0.19, 0.19, 0.21, 0.23], "move_to_the_side_ang": [0.05, 0.09, 0.06, -0.01, -0.14, -0.28, -0.35, -0.33, -0.21, 0.0], "shortest_distance_across_the_plane_ang": ["Al–Co 2.46", "Al–Co 2.48", "Al–Co 2.51", "Al–Co 2.52", "Co–Al 2.51", "Co–Al 2.50", "Co–Al 2.53", "Co–Al 2.63", "Co–Co 2.63", "Co–Co 2.65"]}, "at_the_highest_point_r2SCAN": {"on_the_coarser_mesh_mJ_per_m2": 1235, "nearest_inequivalent_atoms": [{"element": "Al", "height_ang": -5.24, "neighbours_ang": "4 Co at 2.445, 1 Co at 2.466, 1 Co at 2.471, 2 Co at 2.499, 2 Al at 2.823, 2 Al at 2.865, 1 Al at 2.881, 1 Al at 2.888", "bader_charge_e": 2.05}, {"element": "Co", "height_ang": -3.22, "neighbours_ang": "3 Al at 2.445, 1 Al at 2.449, 1 Al at 2.466, 1 Al at 2.471, 1 Al at 2.498, 1 Al at 2.522, 2 Co at 2.823, 1 Co at 2.847, 1 Co at 2.852, 1 Co at 2.885, 1 Co at 2.897", "bader_charge_e": -2.06}, {"element": "Al", "height_ang": -3.16, "neighbours_ang": "3 Co at 2.445, 1 Co at 2.449, 1 Co at 2.470, 1 Co at 2.481, 1 Co at 2.517, 1 Co at 2.526, 2 Al at 2.823, 1 Al at 2.830, 1 Al at 2.849, 1 Al at 2.881, 1 Al at 2.888", "bader_charge_e": 2.03}, {"element": "Al", "height_ang": -1.14, "neighbours_ang": "1 Co at 2.434, 2 Co at 2.445, 1 Co at 2.456, 1 Co at 2.498, 1 Co at 2.511, 1 Co at 2.522, 1 Al at 2.708, 2 Al at 2.823, 1 Al at 2.830, 1 Al at 2.849", "bader_charge_e": 1.85}, {"element": "Co", "height_ang": -1.13, "neighbours_ang": "1 Al at 2.434, 2 Al at 2.445, 1 Al at 2.456, 1 Al at 2.470, 1 Al at 2.481, 1 Al at 2.511, 1 Co at 2.671, 2 Co at 2.823, 1 Co at 2.885, 1 Co at 2.897", "bader_charge_e": -1.9}, {"element": "Al", "height_ang": 1.16, "neighbours_ang": "1 Co at 2.434, 2 Co at 2.445, 1 Co at 2.456, 1 Co at 2.498, 1 Co at 2.511, 1 Co at 2.523, 1 Al at 2.708, 2 Al at 2.823, 1 Al at 2.830, 1 Al at 2.849", "bader_charge_e": 1.85}], "cell_ang": [[2.823, 0.0, 0.0], [0.0, 3.993, 0.0], [-0.819, 1.078, 22.841]], "atoms_ang": ["Co -0.013 2.005 0.907", "Al 1.399 4.002 0.908", "Co -0.012 4.001 2.959", "Al 1.400 2.005 2.967", "Co -0.010 2.004 5.013", "Al 1.402 3.999 5.021", "Co -0.005 3.996 7.046", "Al 1.410 1.998 7.103", "Co 0.007 1.991 9.137", "Al 1.429 3.981 9.122", "Co 1.970 3.099 11.410", "Al 0.549 1.109 11.424", "Co 1.982 1.094 13.500", "Al 0.568 3.092 13.443", "Co 1.988 3.086 15.533", "Al 0.575 1.091 15.525", "Co 1.989 1.089 17.587", "Al 0.577 3.086 17.579", "Co 1.990 3.085 19.639", "Al 0.578 1.088 19.637", "Co 1.991 1.088 21.693", "Al 0.579 3.084 21.693"]}}, "energy_at_the_straight_path's_end_mJ_per_m2": {"r2SCAN": 1229, "PBEsol": 1092, "RPBE": 952, "LDA": 1168}, "perfect_crystal_r2SCAN": {"space_group": "Pm-3m (221)", "unstrained_cell_to_which_the_indices_refer": {"a_ang": 2.823, "b_ang": 2.823, "c_ang": 2.823, "alpha": 90.0, "beta": 90.0, "gamma": 90.0}, "bulk_modulus_at_fixed_shape_and_sites_GPa": 198, "stress_xx_yy_zz_GPa_tension_positive": [3.3, 1.8, 10.8], "atoms": [{"element": "Co", "neighbours_ang": "4 Al at 2.445, 4 Al at 2.494, 2 Co at 2.823, 4 Co at 2.866", "bader_charge_e": -2.04}, {"element": "Al", "neighbours_ang": "4 Co at 2.445, 4 Co at 2.494, 2 Al at 2.823, 4 Al at 2.866", "bader_charge_e": 2.04}]}, "run_times": ["r²SCAN relaxation of the perfect crystal, in the DFT code (2 atoms): 21 s on 8 vCPUs (AMD EPYC).", "a search of paths of slip on the learned potential PET-MAD (14 atoms): 19 s on 16 vCPUs (Intel Xeon).", "r²SCAN single points of the perfect crystal, in the DFT code (22 atoms): 520 s on 8 vCPUs (Intel Xeon).", "r²SCAN relaxations and single points along a slip, in the DFT code, 3 runs (22 atoms): 400 to 1,401 s each on 16 vCPUs (AMD EPYC, Intel Xeon 6975P-C, Intel Xeon Platinum 8259CL).", "PBEsol search for the perfect crystal's volume, in the DFT code (2 atoms): 4 s on 8 vCPUs (AMD EPYC).", "PBEsol single points on r²SCAN's structures, in the DFT code (22 atoms): 84 s on 16 vCPUs (AMD EPYC 9755).", "RPBE search for the perfect crystal's volume, in the DFT code (2 atoms): 7 s on 8 vCPUs (AMD EPYC).", "RPBE single points on r²SCAN's structures, in the DFT code (22 atoms): 48 s on 16 vCPUs (AMD EPYC).", "LDA search for the perfect crystal's volume, in the DFT code (2 atoms): 5 s on 8 vCPUs (AMD EPYC).", "LDA single points on r²SCAN's structures, in the DFT code (22 atoms): 45 s on 16 vCPUs (AMD EPYC)."]}